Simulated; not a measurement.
{"series": "Single impacts of Ar at 50 eV on Si₀.₅Ge₀.₅(100), at 55° from the normal, aimed at point 1 of an evenly scattered sequence", "what_changes": "the surface's ending or coverage, and with it the atoms at the aim", "about": "These values are gathered from the members' own records, and the series may have further members that aren't given here. A pair of members is compared in the methods that have both. The methods disagree on it if two put it in opposite orders, each by more than any stated margin, and it's otherwise too close to tell if one is within that margin. Signs are counted likewise. A percentage is null where the mean size is within the margin. Agreement between methods doesn't show that they're right.", "quantities": [{"quantity": "the share of its energy that the projectile takes away, in %", "methods_and_checks": ["Each value is from one trajectory of a neutral atom into a slab at rest, by Born–Oppenheimer dynamics in VASP in the functional that is named. It hasn't been checked against measurements. The periodic cells are small, which can change what leaves and the damage. Such cells were tested against much larger ones with Ar, on a learned potential. Where either cell lost an atom off its top, both lost as many in about 70%. The counts of broken bonds differed by 28% of their mean. Bonds are judged by distance."], "members": [{"member": "Si₀.₅Ge₀.₅(100)-(2×1), with one Cl on each dimer atom", "note": "In r²SCAN: The Ar is reflected, and keeps 22.66 eV (45.3% of its energy). Nothing else leaves within 500 fs. Once relaxed, atoms of the slab that have moved by over 1 Å: 4 Cl (the deepest began 1.9 Å above the host's top), of which 3 took a like atom's place. The furthest move is 5.35 Å. Bonds between its remaining atoms that are broken: 2 Si–Cl and 1 Ge–Cl. New ones: 3 Si–Cl (2.05 to 2.08 Å). Its own record lists a doubt.", "r²SCAN": 45.3}, {"member": "bare Si₀.₅Ge₀.₅(100), with buckled dimers (p(2×2))", "note": "In r²SCAN: The Ar is reflected, and keeps 34.95 eV (69.9% of its energy). Nothing else leaves within 555 fs. Once relaxed, atoms of the slab that have moved by over 1 Å: 1 Ge and 1 Si (the deepest began 0.9 Å beneath the host's top). The furthest move is 2.27 Å. Bonds between its remaining atoms that are broken: 2 Ge–Si, 1 Ge–Ge and 1 Si–Si. New ones: 4 Ge–Si, 2 Si–Si and 1 Ge–Ge (2.38 to 2.71 Å). Its own record lists a doubt.", "r²SCAN": 69.9}]}, {"quantity": "the projectile's greatest depth beneath the top layer of Si and Ge atoms, in Å", "methods_and_checks": ["Each value is from one trajectory of a neutral atom into a slab at rest, by Born–Oppenheimer dynamics in VASP in the functional that is named. It hasn't been checked against measurements. That layer's height is the one above which the slab at rest has about one such atom per 30 Å²."], "members": [{"member": "Si₀.₅Ge₀.₅(100)-(2×1), with one Cl on each dimer atom", "note": "Its highest Si, which is bonded to 3 Ge and 1 Cl, lies 0.0 Å above that layer, and its highest atom of any kind 2.1 Å. Its own record lists a doubt.", "r²SCAN": -2.73}, {"member": "bare Si₀.₅Ge₀.₅(100), with buckled dimers (p(2×2))", "note": "Its highest Ge, which is bonded to 2 Ge and 1 Si, lies 0.9 Å above that layer, and its highest atom of any kind 0.9 Å. Its own record lists a doubt."}]}, {"quantity": "the greatest kinetic energy of any of the slab's atoms, in eV", "methods_and_checks": ["Each value is from one trajectory of a neutral atom into a slab at rest, by Born–Oppenheimer dynamics in VASP in the functional that is named. It hasn't been checked against measurements."], "members": [{"member": "Si₀.₅Ge₀.₅(100)-(2×1), with one Cl on each dimer atom", "note": "Its own record lists a doubt.", "r²SCAN": 12.36}, {"member": "bare Si₀.₅Ge₀.₅(100), with buckled dimers (p(2×2))", "note": "Its own record lists a doubt.", "r²SCAN": 6.4}]}, {"quantity": "the potential energy at the step with the greatest force on the projectile, in eV", "methods_and_checks": ["Single points in VASP on structures from one r²SCAN trajectory for each member, counted from the slab at rest and the projectile far away. All the methods share those structures, and what an impact leaves is partly chance, so their agreement doesn't make a jump between members a trend. No such energy has been checked against a measurement."], "members": [{"member": "Si₀.₅Ge₀.₅(100)-(2×1), with one Cl on each dimer atom", "note": "Its own record lists a doubt.", "r²SCAN": 12.22, "r²SCAN+rVV10": 12.06, "PBEsol": 11.36, "RPBE": 12.54}, {"member": "bare Si₀.₅Ge₀.₅(100), with buckled dimers (p(2×2))", "note": "Its own record lists a doubt.", "r²SCAN": 10.73, "r²SCAN+rVV10": 10.57, "PBEsol": 10.11, "RPBE": 11.41}], "agreement": {"margin": 0.2, "all methods": {"on_each_member's_sign": {"agree": 2, "disagree": 0}, "on_each_pair's_order": {"agree": 1, "disagree": 0}}, "r²SCAN+rVV10 against r²SCAN": {"on_each_member's_sign": {"agree": 2, "disagree": 0}, "on_each_pair's_order": {"agree": 1, "disagree": 0}, "mean_difference": -0.16, "mean_absolute_difference_as_percent_of_the_mean_size": 1.4, "mean_absolute_difference_in_changes_between_members_as_percent_of_their_mean_size": 0.0}, "PBEsol against r²SCAN": {"on_each_member's_sign": {"agree": 2, "disagree": 0}, "on_each_pair's_order": {"agree": 1, "disagree": 0}, "mean_difference": -0.74, "mean_absolute_difference_as_percent_of_the_mean_size": 6.4, "mean_absolute_difference_in_changes_between_members_as_percent_of_their_mean_size": 16.1}, "RPBE against r²SCAN": {"on_each_member's_sign": {"agree": 2, "disagree": 0}, "on_each_pair's_order": {"agree": 1, "disagree": 0}, "mean_difference": 0.5, "mean_absolute_difference_as_percent_of_the_mean_size": 4.4, "mean_absolute_difference_in_changes_between_members_as_percent_of_their_mean_size": 24.2}}}, {"quantity": "the lasting energy of the relaxed slab and of all that left it, in eV", "methods_and_checks": ["Single points in VASP on structures from one r²SCAN trajectory for each member, counted from the slab at rest and the projectile far away. All the methods share those structures, and what an impact leaves is partly chance, so their agreement doesn't make a jump between members a trend. No such energy has been checked against a measurement. The periodic cells are small, which can change what leaves and the damage. Such cells were tested against much larger ones with Ar, on a learned potential. Where either cell lost an atom off its top, both lost as many in about 70%. The counts of broken bonds differed by 28% of their mean. Bonds are judged by distance."], "members": [{"member": "Si₀.₅Ge₀.₅(100)-(2×1), with one Cl on each dimer atom", "note": "One k-point couples the damage to its periodic images, so each method's value includes +0.04 eV, by which a shifted 2×2 mesh changes r²SCAN's on the same structures. Its own record lists a doubt.", "r²SCAN": 2.28, "r²SCAN+rVV10": 2.19, "PBEsol": 1.87, "RPBE": 2.41}, {"member": "bare Si₀.₅Ge₀.₅(100), with buckled dimers (p(2×2))", "note": "One k-point couples the damage to its periodic images, so each method's value includes +0.51 eV, by which a shifted 2×2 mesh changes r²SCAN's on the same structures. Its own record lists a doubt.", "r²SCAN": 2.85, "r²SCAN+rVV10": 2.8, "PBEsol": 2.45, "RPBE": 2.59}], "agreement": {"margin": 0.3, "all methods": {"on_each_member's_sign": {"agree": 2, "disagree": 0}, "on_each_pair's_order": {"agree": 0, "disagree": 0, "too_close_to_tell": 1}}, "r²SCAN+rVV10 against r²SCAN": {"on_each_member's_sign": {"agree": 2, "disagree": 0}, "on_each_pair's_order": {"agree": 1, "disagree": 0}, "mean_difference": -0.07, "mean_absolute_difference_as_percent_of_the_mean_size": 2.7, "mean_absolute_difference_in_changes_between_members_as_percent_of_their_mean_size": 7.0}, "PBEsol against r²SCAN": {"on_each_member's_sign": {"agree": 2, "disagree": 0}, "on_each_pair's_order": {"agree": 1, "disagree": 0}, "mean_difference": -0.405, "mean_absolute_difference_as_percent_of_the_mean_size": 15.8, "mean_absolute_difference_in_changes_between_members_as_percent_of_their_mean_size": 1.8}, "RPBE against r²SCAN": {"on_each_member's_sign": {"agree": 2, "disagree": 0}, "on_each_pair's_order": {"agree": 0, "disagree": 0, "too_close_to_tell": 1}, "mean_difference": -0.065, "mean_absolute_difference_as_percent_of_the_mean_size": 7.6, "mean_absolute_difference_in_changes_between_members_as_percent_of_their_mean_size": 68.4}}}]}